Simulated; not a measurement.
{"material": "Pm-3m YB₆(110) on Fm-3m AgCl(100)", "family": "metals on semiconductors and insulators", "design": {"substrate": "AgCl", "film": "YB6", "fit": 1}, "method": "One abrupt interface between two stoichiometric slabs in vacuum, at 0 K, with the film strained to the substrate. Indices are on the axes of each space group's standard setting. Each crystal was relaxed beforehand in r²SCAN+rVV10 in VASP. The learned potential PET-MAD ranked its faces and endings, and with D3 chose the arrangement, and but for magnetic metals and some other magnets set the film's thinning and inner displacements and each slab's far face, which DFT holds as they are. r²SCAN+rVV10 in our DFT code (PAW, 480 eV, dipole correction) relaxed up to 6 Å on each side of the interface, and the same atoms of each slab alone, for up to three pairs of endings. The values are those of the pair with the highest work of separation less the cost of its two cuts, which is the potential's less what the bare slabs gain in DFT. Band edges are those of the unstrained bulk crystals in HSE06, plus any spin–orbit shift from r²SCAN in VASP, lined up by the atoms' potentials in each slab's middle, and followed to the interface along any field there.", "check_against_measurements": {"summary": "The barriers were compared with published measurements on 249 pairs, whatever face was measured and with a pair's two barriers related by its measured gap, and were 0.45 eV off for electrons and 0.53 for holes (root mean square), with the largest misses on wide gaps. Their differences between two substrates under one metal beat predicting none, though for electrons only narrowly without the gaps of over 5 eV, but those between two metals on one substrate didn't: they were 0.44 eV off against 0.38, though 70% of those measured at 0.2 eV or more had the right sign. The works were compared with those of 62 pairs, mostly from liquid drops on ceramics or glass and then raised by 28% (the median by which the solid metals' calculated surface energies exceed their liquids' measured surface tensions), and were 0.76 J/m² too high on average, most of all on nitrides, SiC and diamond, and their differences were worse than predicting none (1.04 against 0.54 J/m²). The dipole is unchecked. Where two metals' barriers were calculated to differ by 0.65 eV or more, the measured difference was typically a third of that, so a ranking of metals is the calculation's, and may not hold in real contacts. The 25 electron barriers that were calculated at 0.6 eV or less, with 1.5 eV or more for holes, were 0.5 eV too low on average. About a fifth of the library was added after this comparison: most of its magnets, ordered alloys and semimetals, every crystal of over 24 atoms, and those with Pr, Nd or a noble gas. Eleven electron barriers with those metals, seven of them Cr's, were then 0.77 eV off, or 0.43 without Cr on BN, which was 2.2 eV too low. Three more were stopped unfinished.", "properties": {"electron barrier": {"bar": "missed, with an error in a change of substrate of 0.63 eV, against a bar of 0.40 and 1.31 for predicting no change", "least_change_taken_as_resolved": "0.65 eV"}, "hole barrier": {"bar": "missed, with an error in a change of substrate of 0.80 eV, against a bar of 0.40 and 1.71 for predicting no change", "least_change_taken_as_resolved": "0.8 eV"}}, "failed": {"a barrier's change between two metals on one substrate": "an error of 0.44 eV, against a bar of 0.40 and 0.38 for predicting no change", "work of separation": "an error in a change of 1.04 J/m², against a bar of 0.45 and 0.54 for predicting no change"}}, "known_limit": "Against measurements of liquid metals on crystals with a gap, this method's works of separation did worse than predicting no change. They are those of ideal, clean faces, and can be many times the measured ones, above all on diamond, SiC and nitrides. Our DFT code often warns that a k-mesh, which is shifted off Γ, lacks the crystal's symmetry. For 107 bulk crystals with that warning, the HSE06 gaps were within 0.1 eV of VASP's. Its effect on the slabs is untested.", "warnings": ["Nothing tests how far the two crystals would react in time, or whether this interface could be grown. Other faces, endings or oxygen contents can give very different values."], "caution": "Some of these results are doubtful; see the notes after them.", "substrate": {"formula": "AgCl", "space_group": "Fm-3m", "lattice_lengths_A": [5.502, 5.502, 5.502], "face": "(100)", "cells_in_the_ending": 1, "outer_planes_before_relaxing": "AgCl, AgCl at 2.8 Å", "on_the_relaxed_bare_face": "each element's outermost atom lies at a depth of 0.0 Å for Cl and 0.4 Å for Ag", "hse06_gap_eV": 2.36, "r2scan_rvv10_gap_without_spin_orbit_coupling_eV": 1.42, "spin_orbit_coupling_included": true, "bare_ionisation_energy_eV": 6.35, "bare_electron_affinity_eV": 3.99}, "film": {"formula": "YB6", "space_group": "Pm-3m", "lattice_lengths_A": [4.086, 4.086, 4.086], "face": "(110)", "cells_in_the_ending": 1, "outer_planes_before_relaxing": "YB₂, B₂ at 0.9 Å, B₂ at 2.0 Å, YB₂ at 2.9 Å", "on_the_relaxed_bare_face": "each element's outermost atom lies at a depth of 0.0 Å for B and 0.4 Å for Y", "note": "The lattice lengths are the unstrained crystal's, and the bare levels the strained film's.", "bare_work_function_eV": 3.05}, "fit": "2 cells of YB₆(110) on 3 of AgCl(100), with [001] along [011], in 45.4 Å² and 104 atoms; the film is strained by +1.0% and −4.8% in the plane and −0.2% along its normal", "values": {"electron_barrier_eV": 0.23, "hole_barrier_eV": 2.13, "work_of_separation_J_per_m2": 1.49, "shortest_distance_across_A": 2.22, "interface_dipole_eV": -1.17}, "standard_errors": {"electron_barrier_eV": 0.2, "hole_barrier_eV": 0.2, "interface_dipole_eV": 0.2}, "definitions": {"electron_barrier_eV": "The substrate's conduction edge less the Fermi level.", "hole_barrier_eV": "The Fermi level less the substrate's valence edge.", "work_of_separation_J_per_m2": "The energy to part the interface into two relaxed slabs, with the film still strained.", "shortest_distance_across_A": "The shortest distance between an atom of the substrate and one of the film.", "interface_dipole_eV": "How far joining raises the film's levels against the substrate's, from where a common vacuum level puts them.", "standard_errors": "Rough allowances for tied endings, a field in a slab, charge in r²SCAN's bands or a semimetal's gap on the k-mesh. They aren't statistical, and leave out the method's own error."}, "search": ["the learned potential PET-MAD, with D3's dispersion, relaxed 32 placings of 2 pairs of endings, and has a work of separation of 1.58 J/m² for this one", "AgCl ends, before relaxing and in one cell of its face, in AgCl, AgCl at 2.8 Å", "YB₆ ends, before relaxing and in one cell of its face, in YB₂, B₂ at 0.9 Å, B₂ at 2.0 Å, YB₂ at 2.9 Å"], "other_endings": ["in the same DFT with YB₆ ending in B₂, B₂ at 1.1 Å, YB₂ at 2.0 Å, B₂ at 2.9 Å, which ranks 0.59 J/m² behind: electron barrier 1.23 eV, hole barrier 1.13 eV, dipole +0.40 eV and work of separation 0.91 J/m², with a bare work function of 5.63 eV for YB₆ and B–Ag nearest across (its joined cell's furthest atom, of Cl, moved 0.42 Å)"], "bonding": "shortest distance across 2.22 Å (B–Ag, the film's atom first); contacts within 1.17 times their covalent radii and 0.7 Å of both atoms' shortest: B–Ag 8.8 per nm² at 2.22–2.25 Å, Y–Cl 8.8 per nm² at 2.75–2.79 Å", "structure": {"cell_A": [[3.891, 0.0, 0.0], [0.0, 11.672, 0.0], [0.0, 0.0, 46.08]], "symbols": "Ag Cl Ag Cl Ag Cl Ag Cl Ag Cl Ag Cl Ag Cl Ag Cl Ag Cl Ag Cl Ag Cl Ag Cl Ag Cl Ag Cl Ag Cl Ag Cl Ag Cl Ag Cl Ag Cl Ag Cl Ag Cl Ag Cl Ag Cl Ag Cl B B B B Y B B B B B B Y B B B B B B Y B B B B B B Y B B B B B B Y B B B B B B Y B B B B B B Y B B B B B B Y B B", "substrate_atoms": 48, "positions_from_the_learned_potential_A": [[1.95, 1.97, 6.81], [0.01, 0.03, 6.6], [0.02, 0.02, 9.38], [1.97, 1.97, 9.51], [1.95, 1.95, 12.23], [0.0, 0.0, 12.23], [0.0, 0.0, 14.98], [1.95, 1.95, 14.98], [1.95, 1.95, 17.73], [0.0, 0.0, 17.73], [0.0, 0.0, 20.48], [1.95, 1.95, 20.48], [3.1, 2.51, 22.85], [0.15, 0.01, 23.09], [2.11, 0.34, 24.75], [2.23, 0.74, 27.27], [1.95, 5.86, 6.81], [0.01, 3.92, 6.6], [0.02, 3.91, 9.38], [1.97, 5.86, 9.51], [1.95, 5.84, 12.23], [0.0, 3.89, 12.23], [0.0, 3.89, 14.98], [1.95, 5.84, 14.98], [1.95, 5.84, 17.73], [0.0, 3.89, 17.73], [0.0, 3.89, 20.48], [1.95, 5.84, 20.48], [1.77, 5.0, 22.99], [1.01, 3.21, 24.68], [0.25, 3.55, 27.03], [2.14, 6.36, 27.25], [1.95, 9.75, 6.81], [0.01, 7.81, 6.6], [0.02, 7.8, 9.38], [1.97, 9.75, 9.51], [1.95, 9.73, 12.23], [0.0, 7.78, 12.23], [0.0, 7.78, 14.98], [1.95, 9.73, 14.98], [1.95, 9.73, 17.73], [0.0, 7.78, 17.73], [0.0, 7.78, 20.48], [1.95, 9.73, 20.48], [1.65, 8.67, 22.83], [3.72, 6.79, 23.36], [0.19, 9.32, 26.99], [2.1, 9.35, 25.28], [2.17, 4.29, 39.48], [2.17, 2.81, 39.48], [2.17, 5.62, 38.61], [2.17, 1.49, 38.61], [0.22, 3.56, 37.82], [3.33, 6.47, 37.68], [1.01, 6.47, 37.68], [2.17, 1.5, 36.8], [2.17, 5.6, 36.8], [2.17, 2.67, 35.68], [2.17, 4.43, 35.67], [0.23, 6.48, 34.96], [3.34, 3.55, 34.8], [1.0, 3.55, 34.8], [2.17, 4.42, 33.93], [2.17, 2.68, 33.93], [2.15, 5.6, 32.81], [2.17, 1.5, 32.81], [0.21, 3.54, 31.66], [3.32, 6.47, 31.94], [0.98, 6.47, 31.94], [2.18, 1.5, 31.07], [2.15, 5.58, 31.06], [2.16, 2.64, 29.93], [2.16, 4.43, 29.94], [0.19, 6.43, 29.18], [3.29, 3.56, 29.1], [1.02, 3.52, 29.12], [2.17, 10.12, 39.48], [2.17, 8.65, 39.48], [2.17, 11.45, 38.61], [2.17, 7.32, 38.61], [0.22, 9.4, 37.82], [3.33, 0.63, 37.68], [1.01, 0.63, 37.68], [2.17, 7.33, 36.8], [2.17, 11.44, 36.8], [2.17, 8.51, 35.68], [2.17, 10.26, 35.67], [0.23, 0.65, 34.96], [3.34, 9.39, 34.8], [1.0, 9.39, 34.8], [2.17, 10.25, 33.94], [2.17, 8.52, 33.93], [2.17, 11.42, 32.82], [2.15, 7.35, 32.8], [0.21, 9.36, 31.62], [3.34, 0.62, 31.95], [1.01, 0.62, 31.95], [2.15, 7.34, 31.05], [2.18, 11.41, 31.07], [2.15, 8.49, 29.9], [2.16, 10.29, 29.9], [0.24, 0.6, 29.26], [3.27, 9.37, 29.05], [1.03, 9.41, 29.06]], "relaxed_positions_A": [[1.95, 1.97, 6.81], [0.01, 0.03, 6.6], [0.02, 0.02, 9.38], [1.97, 1.97, 9.51], [1.95, 1.95, 12.23], [0.0, 0.0, 12.23], [0.0, 0.0, 14.98], [1.95, 1.95, 14.98], [1.95, 1.95, 17.73], [0.0, 0.0, 17.73], [0.0, 0.0, 20.48], [1.95, 1.95, 20.48], [3.42, 2.7, 22.92], [0.1, 0.11, 23.13], [2.03, 0.63, 24.73], [2.13, 0.59, 27.32], [1.95, 5.86, 6.81], [0.01, 3.92, 6.6], [0.02, 3.91, 9.38], [1.97, 5.86, 9.51], [1.95, 5.84, 12.23], [0.0, 3.89, 12.23], [0.0, 3.89, 14.98], [1.95, 5.84, 14.98], [1.95, 5.84, 17.73], [0.0, 3.89, 17.73], [0.0, 3.89, 20.48], [1.95, 5.84, 20.48], [1.52, 4.74, 22.95], [2.06, 3.39, 25.33], [0.12, 3.54, 27.01], [2.04, 6.42, 27.27], [1.95, 9.75, 6.81], [0.01, 7.81, 6.6], [0.02, 7.8, 9.38], [1.97, 9.75, 9.51], [1.95, 9.73, 12.23], [0.0, 7.78, 12.23], [0.0, 7.78, 14.98], [1.95, 9.73, 14.98], [1.95, 9.73, 17.73], [0.0, 7.78, 17.73], [0.0, 7.78, 20.48], [1.95, 9.73, 20.48], [1.71, 8.5, 22.85], [3.73, 6.73, 23.38], [0.11, 9.3, 26.96], [2.04, 9.46, 25.28], [2.09, 4.24, 39.54], [2.09, 2.77, 39.54], [2.09, 5.57, 38.67], [2.09, 1.44, 38.67], [0.14, 3.52, 37.88], [3.26, 6.42, 37.75], [0.93, 6.42, 37.75], [2.09, 1.45, 36.87], [2.09, 5.56, 36.87], [2.09, 2.63, 35.74], [2.09, 4.38, 35.74], [0.15, 6.44, 35.02], [3.26, 3.51, 34.86], [0.92, 3.5, 34.87], [2.09, 4.38, 33.99], [2.09, 2.63, 33.99], [2.07, 5.56, 32.87], [2.09, 1.45, 32.87], [0.13, 3.51, 31.74], [3.23, 6.43, 31.97], [0.9, 6.43, 31.98], [2.1, 1.46, 31.11], [2.06, 5.55, 31.11], [2.08, 2.58, 29.93], [2.07, 4.42, 29.93], [0.1, 6.43, 29.22], [3.14, 3.52, 29.05], [1.0, 3.48, 29.05], [2.09, 10.08, 39.54], [2.09, 8.61, 39.54], [2.09, 11.41, 38.67], [2.09, 7.28, 38.67], [0.14, 9.35, 37.88], [3.26, 0.59, 37.75], [0.93, 0.59, 37.75], [2.09, 7.29, 36.87], [2.09, 11.39, 36.87], [2.09, 8.46, 35.74], [2.09, 10.22, 35.74], [0.15, 0.6, 35.02], [3.26, 9.34, 34.86], [0.92, 9.34, 34.87], [2.09, 10.21, 33.99], [2.09, 8.47, 33.99], [2.09, 11.39, 32.87], [2.07, 7.29, 32.86], [0.13, 9.32, 31.72], [3.26, 0.58, 31.98], [0.93, 0.58, 31.99], [2.06, 7.3, 31.1], [2.1, 11.37, 31.11], [2.06, 8.42, 29.91], [2.08, 10.26, 29.92], [0.17, 0.57, 29.3], [3.15, 9.32, 29.03], [0.99, 9.36, 29.03]], "largest_force_eV_per_A": 0.065}, "notes_on_the_results": {"warnings": ["The Fermi level has reached r²SCAN's own conduction band, whose carriers hold it back, so the barriers are less sure. The edges are read just behind the relaxed atoms.", "The joined cell has rearranged, moving an atom of Cl in AgCl by 3.0 Å, and another search could end elsewhere."]}, "run_times": ["structure search with the learned potential PET-MAD and D3 (104 atoms): 291 s on 16 vCPUs (AMD EPYC).", "r²SCAN+rVV10 potentials and edges of a bulk crystal in our DFT code (2 atoms): 7 s on 16 vCPUs (Intel Xeon).", "HSE06 band edges of a bulk crystal in our DFT code (2 atoms): 9 s on 16 vCPUs (Intel Xeon).", "r²SCAN+rVV10 relaxation of a slab in our DFT code, 5 runs (48 to 104 atoms): 33 to 453 s each on 16 vCPUs (AMD EPYC, Intel Xeon).", "r²SCAN+rVV10 single point of a slab in our DFT code, 5 runs (48 to 104 atoms): 21 to 326 s each on 16 vCPUs (AMD EPYC)."]}